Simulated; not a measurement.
{"formula": "Sr4RhTi3O12", "space_group": "C2/m", "property": "lattice thermal conductivity", "of": {"temperature_K": 300}, "method": {"name": "harmonic phonons by finite displacements in r²SCAN", "program": "Our DFT code for the forces and phonopy 4.13 for the interpolation, with our own scripts for the force constants and sums", "known_error": "In our tests of r²SCAN, 11 of 136 crystals with a measured structure had an imaginary mode, and in 7 crystals whose lowest mode was at 20i to 73i cm⁻¹, VASP's lay within 9 cm⁻¹ of it."}, "notes": ["The electrons are smeared by 0.15 eV, which weakens any anomaly that comes from the Fermi surface.", "The k-points can move a metal's low modes far: in our tests a denser mesh raised one by half in one metal, and made a large imaginary one real in another.", "The spectrum is that of this magnetic state, and weak moments that the real metal lacks could hide an instability.", "Wavevectors q are in the reciprocal axes of the conventional cell.", "The remaining notes are on the crystal's structure and ground state.", "Without a U, r²SCAN can turn an insulating oxide or halide with moments into a metal.", "r²SCAN can give a metal moments that are too large, or that the real one lacks, and can choose the wrong order."], "caution": "Some of these results are doubtful; see the notes after them.", "values": {"conductivity_W_per_m_K": null}, "structure": {"cell": {"a": 7.782, "b": 7.837, "c": 7.823, "beta": 90.02}, "sites": [["Sr", "8j", 0.2497, 0.2501, 0.2517], ["Rh", "2a", 0, 0, 0], ["Ti", "2b", 0, 0.5, 0], ["Ti", "2c", 0, 0, 0.5], ["Ti", "2d", 0, 0.5, 0.5], ["O", "4g", 0, 0.2528, 0], ["O", "4h", 0, 0.2508, 0.5], ["O", "4i", 0.0211, 0, 0.7463], ["O", "4i", 0.2502, 0, 0.4803], ["O", "4i", 0.2507, 0, 0.0209], ["O", "4i", 0.4804, 0, 0.7498]], "relaxed_in": "r²SCAN", "starting_structure": "a guess, made by putting other elements into another crystal's structure, and relaxing or resizing it with learned potentials"}, "ground_state": {"method": "r²SCAN", "program": "our DFT code", "energy_above_hull_meV_per_atom": 3, "magnetic_order": "ferromagnetic"}, "notes_on_the_results": {"notes": ["No conductivity was calculated, since the Boltzmann equation needs every phonon to be real.", "The imaginary modes weren't calculated again with more k-points, although too few can make one where the bands are steep.", "There are imaginary modes at 4 of the 6 wavevectors that were calculated. The lowest calculated mode is 363i cm⁻¹ at q = (1, 0, 1/2). It has 72% of its kinetic energy on O and 27% on Ti, and moves the atoms mostly along c. O moves furthest. So in r²SCAN the crystal would distort at 0 K, but that functional can invent such a mode in a magnetic metal. In our test it gave a stable ferromagnet (hcp Co) a mode of about 250i cm⁻¹ in two codes, where PBEsol has a real one at 266 cm⁻¹.", "The remaining notes are on the crystal's structure and ground state.", "The crystal's relaxation began in space group P-1 with 20 atoms in the primitive cell, and ended within 0.03 Å of the higher symmetry of space group C2/m.", "The ground state's Fermi level lies about 0.6 eV below a gap of about 1.0 eV, with 1 hole between them for every 20 atoms.", "The ground state leaves out spin–orbit coupling, which is strong on Rh, and can change or remove the moments, and with them the order and any gap."]}, "run_times": {"this_property": ["Our DFT code, r²SCAN single point, 166 runs (spin-polarised): from 35 s (20 atoms, 240 k-points) to 3.3 min (40 atoms, 120 k-points) on 16 vCPUs (AMD EPYC), summing to 5.8 h.", "phonopy, phonon spectrum and thermal properties from given force constants (20 atoms): 3 s on 4 vCPUs (AMD EPYC).", "phonopy, phonon density of states from given force constants (20 atoms): 2 s on 4 vCPUs (AMD EPYC).", "Together these used 92 vCPU-hours."]}}